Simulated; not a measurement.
{"formula": "AuSbPo", "space_group": "C2/c", "property": "Bader charges", "method": {"name": "r²SCAN+rVV10, with Bader's analysis of the density", "program": "our DFT code", "known_error": "In our tests on over 100 crystals, our DFT code's and VASP's mean charges of an element differed by 0.01 e in the median, and by about 0.3 e at most, in perchlorates, where our DFT code's match a calculation with all the electrons."}, "notes": ["A Bader charge is not an oxidation state: in a salt it's usually smaller, and in an alloy it also counts how the atoms share the space.", "Our own script averages the atoms' charges, and gives any maximum of the density on a bond between two like atoms of a non-metal or metalloid to those atoms.", "Electrons between the atoms, as in an electride, count as an atom's unless the density has a maximum there.", "The values leave out spin–orbit coupling.", "The remaining notes are on the crystal's structure and ground state.", "Nearly all the compounds of Po from which the hull is built are copies of like elements' compounds, so a missing competing phase is likelier than usual."], "caution": "The crystal's structure or ground state is in some doubt; see the notes after the results.", "structure": {"cell": {"a": 12.273, "b": 4.54, "c": 12.692, "beta": 106.39}, "sites": [["Au", "8f", 0.1237, 0.2287, 0.124], ["Sb", "8f", 0.0283, 0.2213, 0.9047], ["Po", "8f", 0.2006, 0.166, 0.3549]], "relaxed_in": "r²SCAN+rVV10", "starting_structure": "a guess, made by putting other elements into another crystal's structure, with its cell estimated from like compounds, by learned potentials and a fit to DFT's volumes"}, "values": {"mean_charges_e": {"Au": -0.52, "Sb": 0.43, "Po": 0.09}, "mean_basin_volumes_Å3": {"Au": 25.3, "Sb": 27.0, "Po": 32.5}}, "ground_state": {"method": "r²SCAN+rVV10", "program": "our DFT code", "energy_above_hull_meV_per_atom": 0, "magnetic_order": "none"}, "notes_on_the_results": {"notes": ["The remaining notes are on the crystal's structure and ground state.", "The ground state's bands, in r²SCAN+rVV10, touch or overlap only slightly, and that functional can close a real gap.", "Spin–orbit coupling takes the ground state's density of states at the Fermi level from 0.05 to 0.16 per eV per atom."]}, "run_times": {"this_property": ["Our DFT code, r²SCAN+rVV10 single point with Bader charges (12 atoms, 135 k-points): 29 s on 16 vCPUs (Intel Xeon)."]}}